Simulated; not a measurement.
{"series": "Adsorption of ethyl compounds, EtX, on bare α-quartz SiO₂(0001), closed by siloxane bridges", "what_changes": "the head group X", "about": "These values are gathered from the members' own records, and the series may have further members that aren't given here. A pair of members is compared in the methods that have both. The methods disagree on it if two put it in opposite orders, each by more than any stated margin, and it's otherwise too close to tell if one is within that margin. Signs are counted likewise. A percentage is null where the mean size is within the margin. Agreement between methods doesn't show that they're right.", "quantities": [{"quantity": "adsorption energy, in eV", "methods_and_checks": ["Plane-wave PAW DFT, with one adsorbate in a periodic slab's cell. A learned potential proposed the poses, r²SCAN+rVV10 relaxed the best, and the other functionals took its lowest structure, which they relaxed again on metals and left as it was elsewhere, so another form may be lower in them. Each value is for the lowest structure found in which the adsorbate stays whole, counted from the clean slab and the free adsorbate, and is negative for binding. A member that reacted in every start, or in effect in its lowest structure, is missing. Reactions weren't searched for and no barrier was calculated, so a member with no remark on a lower product may be only metastable too. Members can also differ in their cell, as each one's coverage shows, and unlike surfaces in their slab's thickness and in how fully they're ended."], "members": [{"member": "C2H6", "note": "0.7 per nm²; no bond to the surface; its class is unchecked against measurements", "r²SCAN+rVV10": -0.18, "rev-vdW-DF2": -0.17, "RPBE-D3": -0.22, "HSE06-D3": -0.23, "ωB97M-V": -0.21}, {"member": "EtOH", "note": "0.7 per nm²; no bond to the surface; its class is unchecked against measurements", "r²SCAN+rVV10": -0.31, "rev-vdW-DF2": -0.27, "RPBE-D3": -0.32, "HSE06-D3": -0.31, "ωB97M-V": -0.31}, {"member": "EtSH", "note": "0.7 per nm²; no bond to the surface; its class is unchecked against measurements", "r²SCAN+rVV10": -0.3, "rev-vdW-DF2": -0.28, "RPBE-D3": -0.33, "HSE06-D3": -0.37, "ωB97M-V": -0.33}], "agreement": {"margin": 0.05, "all methods": {"on_each_member's_sign": {"agree": 3, "disagree": 0}, "on_each_pair's_order": {"agree": 2, "disagree": 0, "too_close_to_tell": 1}}, "rev-vdW-DF2 against r²SCAN+rVV10": {"on_each_member's_sign": {"agree": 3, "disagree": 0}, "on_each_pair's_order": {"agree": 2, "disagree": 0, "too_close_to_tell": 1}, "mean_difference": 0.0233, "mean_absolute_difference_as_percent_of_the_mean_size": 8.9, "mean_absolute_difference_in_changes_between_members_as_percent_of_their_mean_size": 23.1}, "RPBE-D3 against r²SCAN+rVV10": {"on_each_member's_sign": {"agree": 3, "disagree": 0}, "on_each_pair's_order": {"agree": 2, "disagree": 0, "too_close_to_tell": 1}, "mean_difference": -0.0267, "mean_absolute_difference_as_percent_of_the_mean_size": 10.1, "mean_absolute_difference_in_changes_between_members_as_percent_of_their_mean_size": 23.1}, "HSE06-D3 against r²SCAN+rVV10": {"on_each_member's_sign": {"agree": 3, "disagree": 0}, "on_each_pair's_order": {"agree": 2, "disagree": 0, "too_close_to_tell": 1}, "mean_difference": -0.04, "mean_absolute_difference_as_percent_of_the_mean_size": 15.2, "mean_absolute_difference_in_changes_between_members_as_percent_of_their_mean_size": 53.8}, "ωB97M-V against r²SCAN+rVV10": {"on_each_member's_sign": {"agree": 3, "disagree": 0}, "on_each_pair's_order": {"agree": 2, "disagree": 0, "too_close_to_tell": 1}, "mean_difference": -0.02, "mean_absolute_difference_as_percent_of_the_mean_size": 7.6, "mean_absolute_difference_in_changes_between_members_as_percent_of_their_mean_size": 23.1}}}]}